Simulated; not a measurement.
{"formula": "Fr2GdF6", "space_group": "P-62m", "property": "Bader charges", "method": {"name": "r²SCAN, with Bader's analysis of the density", "program": "our DFT code", "known_error": "In our tests on over 100 crystals, our DFT code's and VASP's mean charges of an element differed by 0.01 e in the median, and by about 0.3 e at most, in perchlorates, where our DFT code's match a calculation with all the electrons."}, "notes": ["A Bader charge is not an oxidation state: in a salt it's usually smaller, and in an alloy it also counts how the atoms share the space.", "Our own script averages the atoms' charges, and gives any maximum of the density on a bond between two like atoms of a non-metal or metalloid to those atoms.", "Electrons between the atoms, as in an electride, count as an atom's unless the density has a maximum there.", "The values leave out spin–orbit coupling.", "The remaining notes are on the crystal's structure and ground state.", "Nearly all the compounds of Fr from which the hull is built are copies of like elements' compounds, so a missing competing phase is likelier than usual.", "Without a U, r²SCAN can turn an insulating oxide or halide with moments into a metal.", "r²SCAN can choose the wrong magnetic order in a metal."], "values": {"mean_charges_e": {"Fr": 0.95, "Gd": 2.36, "F": -0.71}, "mean_basin_volumes_Å3": {"Fr": 36.1, "Gd": 13.8, "F": 15.0}}, "structure": {"cell": {"a": 7.333, "c": 3.798}, "sites": [["Fr", "2c", "1/3", "2/3", 0], ["Gd", "1b", 0, 0, 0.5], ["F", "3f", 0.205, 0, 0], ["F", "3g", 0.6891, 0, 0.5]], "relaxed_in": "r²SCAN", "starting_structure": "a guess, made by putting other elements into another crystal's structure, with its cell estimated from like compounds, by learned potentials and a fit to DFT's volumes"}, "ground_state": {"method": "r²SCAN", "program": "our DFT code", "energy_above_hull_meV_per_atom": 62, "magnetic_order": "ferromagnetic"}, "run_times": {"this_property": ["Our DFT code, r²SCAN single point with Bader charges (9 atoms, 768 k-points, spin-polarised): 33 s on 16 vCPUs (AMD EPYC)."]}}